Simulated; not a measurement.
{"material": "I4/mmm Ba₄As₂O(001) on R-3c CaCO₃(10-14)", "family": "junctions of semiconductors and insulators", "design": {"substrate": "CaCO3", "film": "Ba4As2O", "fit": 1}, "method": "One abrupt interface between two stoichiometric slabs in vacuum, at 0 K, with the film strained to the substrate. Indices are on the axes of each space group's standard setting. Each crystal was relaxed beforehand in r²SCAN+rVV10 in VASP. The learned potential PET-MAD ranked its faces and endings, and with D3 chose the arrangement, and but for magnetic metals and some other magnets set the film's thinning and inner displacements and each slab's far face, which DFT holds as they are. r²SCAN+rVV10 in our DFT code (PAW, 480 eV, dipole correction) relaxed up to 6 Å on each side of the interface, and the same atoms of each slab alone, for up to three pairs of endings. The values are those of the pair with the highest work of separation less the cost of its two cuts, which is the potential's less what the bare slabs gain in DFT. Band edges are those of the unstrained bulk crystals in HSE06, plus any spin–orbit shift from r²SCAN in VASP, lined up by the atoms' potentials in each slab's middle, and followed to the interface along any field there.", "check_against_measurements": {"summary": "The valence offsets were compared with published measurements on 103 pairs, whatever face was measured, and the conduction offsets on 40, many of them derived from measured gaps. They were 0.91 and 0.93 eV off (root mean square). Half of the valence offsets were within 0.38 eV, but 19 missed by over 1 eV, and the worst by 3.9 eV. Sorted afterwards, those with a face that is said to be made neutral by a partly filled plane, or with a warning of a field, did no better than predicting no change, and those with a gap of over 6 eV were about 1.2 eV off. The work and the dipole are unchecked. About a fifth of the library was added after this comparison: most of its magnets, ordered alloys and semimetals, every crystal of over 24 atoms, and those with Pr, Nd or a noble gas.", "properties": {"valence offset": {"bar": "missed, with a mean error in a change of 0.92 eV, against a bar of 0.35 and 1.76 for predicting no change", "least_change_taken_as_resolved": "0.95 eV"}, "conduction offset": {"bar": "missed, with a mean error in a change of 0.70 eV, against a bar of 0.35 and 1.42 for predicting no change", "least_change_taken_as_resolved": "0.95 eV"}}}, "known_limit": "Our DFT code often warns that a k-mesh, which is shifted off Γ, lacks the crystal's symmetry. For 107 bulk crystals with that warning, the HSE06 gaps were within 0.1 eV of VASP's. Its effect on the slabs is untested.", "warnings": ["Nothing tests how far the two crystals would react in time, or whether this interface could be grown. Other faces, endings or oxygen contents can give very different values."], "substrate": {"formula": "CaCO3", "space_group": "R-3c", "lattice_lengths_A": [5.006, 5.006, 16.782], "face": "(10-14)", "cells_in_the_ending": 1, "outer_planes_before_relaxing": "O₂, Ca₂C₂O₂ at 0.8 Å, O₂ at 1.6 Å", "on_the_relaxed_bare_face": "each element's outermost atom lies at a depth of 0.0 Å for O, 0.7 Å for C and 0.8 Å for Ca", "hse06_gap_eV": 7.13, "r2scan_rvv10_gap_without_spin_orbit_coupling_eV": 5.76, "spin_orbit_coupling_included": false, "bare_ionisation_energy_eV": 7.49, "bare_electron_affinity_eV": 0.36}, "film": {"formula": "Ba4As2O", "space_group": "I4/mmm", "lattice_lengths_A": [5.136, 5.136, 17.242], "face": "(001)", "cells_in_the_ending": 1, "outer_planes_before_relaxing": "Ba, As at 0.7 Å", "on_the_relaxed_bare_face": "each element's outermost atom lies at a depth of 0.0 Å for Ba, 0.7 Å for As and 2.5 Å for O", "note": "The lattice lengths are the unstrained crystal's, and the bare levels the strained film's.", "hse06_gap_eV": 1.13, "r2scan_rvv10_gap_without_spin_orbit_coupling_eV": 0.94, "spin_orbit_coupling_included": true, "bare_ionisation_energy_eV": 3.38, "bare_electron_affinity_eV": 2.25}, "fit": "3 cells of Ba₄As₂O(001) on 2 of CaCO₃(10-14), with [010] along [1-210], in 80.5 Å² and 183 atoms; the film is strained by +4.4% and −2.5% in the plane and −0.4% along its normal", "values": {"valence_offset_eV": 3.6, "conduction_offset_eV": -2.4, "work_of_separation_J_per_m2": 0.69, "shortest_distance_across_A": 2.65, "interface_dipole_eV": -0.5, "alignment": "straddling (type I), with the lower conduction edge in Ba₄As₂O and the higher valence edge in Ba₄As₂O"}, "standard_errors": {}, "definitions": {"valence_offset_eV": "The film's valence edge less the substrate's.", "conduction_offset_eV": "The film's conduction edge less the substrate's.", "work_of_separation_J_per_m2": "The energy to part the interface into two relaxed slabs, with the film still strained.", "shortest_distance_across_A": "The shortest distance between an atom of the substrate and one of the film.", "interface_dipole_eV": "How far joining raises the film's levels against the substrate's, from where a common vacuum level puts them."}, "search": ["the learned potential PET-MAD, with D3's dispersion, relaxed 32 placings, and has a work of separation of 0.73 J/m² for this one", "CaCO₃ ends, before relaxing and in one cell of its face, in O₂, Ca₂C₂O₂ at 0.8 Å, O₂ at 1.6 Å", "Ba₄As₂O ends, before relaxing and in one cell of its face, in Ba, As at 0.7 Å"], "other_endings": [], "bonding": "shortest distance across 2.65 Å (Ba–O, the film's atom first); contacts within 1.17 times their covalent radii and 0.7 Å of both atoms' shortest: Ba–O 8.7 per nm² at 2.65–3.11 Å, Ba–C 3.7 per nm² at 3.02–3.17 Å, As–Ca 2.5 per nm² at 3.24–3.28 Å", "structure": {"cell_A": [[5.006, 0.0, 0.0], [0.0, 16.089, 0.0], [0.0, 0.0, 56.0]], "symbols": "O O Ca Ca C C O O O O O O Ca Ca C C O O O O O O Ca Ca C C O O O O O O Ca Ca C C O O O O O O Ca Ca C C O O O O O O Ca Ca C C O O O O O O Ca Ca C C O O O O O O Ca Ca C C O O O O O O Ca Ca C C O O O O O O Ca Ca C C O O O O O O Ca Ca C C O O O O O O Ca Ca C C O O O O Ba As Ba Ba O As Ba Ba As Ba Ba O As Ba Ba As Ba Ba O As Ba Ba As Ba Ba O As Ba Ba As Ba Ba O As Ba Ba As Ba Ba O As Ba Ba As Ba Ba O As Ba Ba As Ba Ba O As Ba Ba As Ba Ba O As Ba", "substrate_atoms": 120, "positions_from_the_learned_potential_A": [[4.18, 1.81, 6.99], [0.81, 5.83, 6.99], [2.48, 4.45, 7.74], [2.52, 0.43, 7.74], [0.02, 6.56, 7.66], [4.97, 2.53, 7.66], [3.74, 6.44, 7.57], [1.25, 2.42, 7.56], [0.5, 7.47, 8.46], [4.49, 3.44, 8.46], [1.89, 4.85, 9.93], [3.11, 0.83, 9.94], [0.0, 7.7, 10.71], [5.0, 3.68, 10.71], [2.49, 1.65, 10.71], [2.51, 5.67, 10.72], [1.21, 1.68, 10.72], [3.79, 5.7, 10.72], [3.16, 2.43, 11.49], [1.84, 6.45, 11.49], [4.36, 7.95, 12.96], [0.65, 3.93, 12.96], [2.5, 2.72, 13.74], [2.5, 6.74, 13.74], [0.0, 4.73, 13.74], [0.0, 0.71, 13.74], [3.72, 4.73, 13.74], [1.29, 0.71, 13.74], [0.65, 5.53, 14.51], [4.36, 1.51, 14.51], [1.86, 3.02, 15.97], [3.15, 7.04, 15.97], [0.0, 5.84, 16.75], [0.0, 1.81, 16.75], [2.5, 7.85, 16.75], [2.5, 3.82, 16.75], [1.21, 7.85, 16.75], [3.79, 3.82, 16.75], [3.15, 0.61, 17.53], [1.86, 4.63, 17.53], [4.35, 6.33, 19.03], [0.75, 2.01, 18.99], [2.58, 0.8, 19.78], [2.64, 4.86, 19.58], [0.08, 2.85, 19.68], [0.1, 6.93, 19.88], [3.8, 2.81, 19.69], [1.38, 6.82, 19.8], [0.69, 3.75, 20.36], [4.57, 7.66, 20.8], [2.01, 1.33, 22.09], [3.1, 5.07, 21.72], [0.16, 4.18, 22.5], [0.11, 0.27, 22.84], [2.81, 5.74, 22.75], [2.64, 2.25, 22.76], [1.59, 6.0, 23.07], [3.93, 2.26, 22.73], [3.77, 6.04, 23.56], [2.0, 3.12, 23.43], [4.18, 9.86, 6.99], [0.81, 13.87, 6.99], [2.48, 12.49, 7.74], [2.52, 8.47, 7.74], [0.02, 14.6, 7.66], [4.97, 10.58, 7.66], [3.74, 14.49, 7.57], [1.25, 10.46, 7.56], [0.5, 15.52, 8.46], [4.49, 11.49, 8.46], [1.89, 12.9, 9.93], [3.11, 8.87, 9.94], [0.0, 15.75, 10.71], [5.0, 11.73, 10.71], [2.49, 9.69, 10.71], [2.51, 13.71, 10.72], [1.21, 9.72, 10.72], [3.79, 13.74, 10.72], [3.16, 10.47, 11.49], [1.84, 14.49, 11.49], [4.36, 15.99, 12.96], [0.65, 11.97, 12.96], [2.5, 10.76, 13.74], [2.5, 14.79, 13.74], [0.0, 12.77, 13.74], [0.0, 8.75, 13.74], [3.72, 12.77, 13.74], [1.29, 8.75, 13.74], [0.65, 13.58, 14.51], [4.36, 9.56, 14.51], [1.86, 11.06, 15.97], [3.15, 15.09, 15.97], [0.0, 13.88, 16.75], [0.0, 9.86, 16.75], [2.5, 15.89, 16.75], [2.5, 11.87, 16.75], [1.21, 15.89, 16.75], [3.79, 11.87, 16.75], [3.15, 8.65, 17.53], [1.86, 12.67, 17.53], [4.41, 14.15, 19.12], [0.77, 10.14, 19.13], [2.66, 8.76, 19.79], [2.54, 12.8, 19.78], [0.08, 10.87, 19.93], [0.08, 14.92, 19.9], [3.8, 10.82, 19.89], [1.37, 14.86, 19.92], [0.67, 11.67, 20.75], [4.48, 15.77, 20.66], [2.22, 8.82, 22.11], [3.02, 13.03, 22.13], [0.12, 12.18, 23.03], [0.18, 7.96, 23.14], [2.66, 14.04, 22.83], [2.54, 9.78, 22.89], [1.42, 14.27, 23.08], [3.78, 10.01, 23.2], [3.56, 14.78, 23.38], [1.61, 10.45, 23.48], [2.63, 4.64, 49.01], [0.12, 1.94, 48.29], [0.12, 4.63, 45.98], [2.63, 1.95, 46.13], [2.63, 4.63, 46.47], [0.13, 1.94, 43.57], [2.63, 4.62, 42.9], [0.13, 1.94, 40.32], [2.63, 4.62, 39.65], [2.63, 1.94, 37.32], [0.13, 4.62, 37.32], [0.13, 1.94, 37.32], [2.63, 4.62, 34.98], [0.13, 1.94, 34.31], [2.63, 4.62, 31.73], [0.13, 1.94, 31.06], [0.11, 4.56, 28.72], [2.62, 1.89, 28.55], [2.62, 4.64, 28.29], [0.1, 1.63, 26.25], [2.51, 4.74, 25.65], [2.63, 15.37, 49.01], [0.12, 12.66, 48.29], [0.12, 15.36, 45.98], [2.63, 12.68, 46.13], [2.63, 15.35, 46.47], [0.13, 12.67, 43.57], [2.63, 15.35, 42.9], [0.13, 12.67, 40.32], [2.63, 15.35, 39.65], [2.63, 12.67, 37.32], [0.13, 15.35, 37.32], [0.13, 12.67, 37.32], [2.63, 15.35, 34.98], [0.13, 12.67, 34.31], [2.63, 15.35, 31.73], [0.13, 12.67, 31.06], [0.1, 15.31, 28.64], [2.62, 12.67, 28.88], [2.61, 15.33, 28.99], [0.09, 12.63, 26.37], [2.48, 15.14, 25.73], [2.63, 10.0, 49.01], [0.12, 7.3, 48.29], [0.12, 9.99, 45.98], [2.63, 7.31, 46.13], [2.63, 9.99, 46.47], [0.13, 7.3, 43.57], [2.63, 9.99, 42.9], [0.13, 7.3, 40.32], [2.63, 9.99, 39.65], [2.63, 7.3, 37.32], [0.13, 9.99, 37.32], [0.13, 7.3, 37.32], [2.63, 9.99, 34.98], [0.13, 7.3, 34.31], [2.63, 9.99, 31.73], [0.13, 7.3, 31.06], [0.15, 9.99, 28.71], [2.66, 7.34, 28.64], [2.65, 10.02, 29.0], [0.23, 7.59, 26.35], [2.74, 10.21, 25.84]], "relaxed_positions_A": [[4.18, 1.81, 6.99], [0.81, 5.83, 6.99], [2.48, 4.45, 7.74], [2.52, 0.43, 7.74], [0.02, 6.56, 7.66], [4.97, 2.53, 7.66], [3.74, 6.44, 7.57], [1.25, 2.42, 7.56], [0.5, 7.47, 8.46], [4.49, 3.44, 8.46], [1.89, 4.85, 9.93], [3.11, 0.83, 9.94], [0.0, 7.7, 10.71], [5.0, 3.68, 10.71], [2.49, 1.65, 10.71], [2.51, 5.67, 10.72], [1.21, 1.68, 10.72], [3.79, 5.7, 10.72], [3.16, 2.43, 11.49], [1.84, 6.45, 11.49], [4.36, 7.95, 12.96], [0.65, 3.93, 12.96], [2.5, 2.72, 13.74], [2.5, 6.74, 13.74], [0.0, 4.73, 13.74], [0.0, 0.71, 13.74], [3.72, 4.73, 13.74], [1.29, 0.71, 13.74], [0.65, 5.53, 14.51], [4.36, 1.51, 14.51], [1.86, 3.02, 15.97], [3.15, 7.04, 15.97], [0.0, 5.84, 16.75], [0.0, 1.81, 16.75], [2.5, 7.85, 16.75], [2.5, 3.82, 16.75], [1.21, 7.85, 16.75], [3.79, 3.82, 16.75], [3.15, 0.61, 17.53], [1.86, 4.63, 17.53], [4.35, 6.31, 18.98], [0.8, 2.06, 18.96], [2.6, 0.8, 19.81], [2.63, 4.85, 19.58], [0.09, 2.88, 19.65], [0.1, 6.94, 19.81], [3.82, 2.81, 19.6], [1.37, 6.82, 19.72], [0.67, 3.78, 20.36], [4.58, 7.71, 20.71], [1.96, 1.4, 22.04], [3.16, 5.14, 21.66], [0.14, 4.22, 22.53], [0.13, 0.29, 22.89], [2.81, 5.82, 22.68], [2.66, 2.29, 22.67], [1.57, 6.05, 22.95], [3.94, 2.24, 22.58], [3.74, 6.15, 23.51], [2.09, 3.21, 23.34], [4.18, 9.86, 6.99], [0.81, 13.87, 6.99], [2.48, 12.49, 7.74], [2.52, 8.47, 7.74], [0.02, 14.6, 7.66], [4.97, 10.58, 7.66], [3.74, 14.49, 7.57], [1.25, 10.46, 7.56], [0.5, 15.52, 8.46], [4.49, 11.49, 8.46], [1.89, 12.9, 9.93], [3.11, 8.87, 9.94], [0.0, 15.75, 10.71], [5.0, 11.73, 10.71], [2.49, 9.69, 10.71], [2.51, 13.71, 10.72], [1.21, 9.72, 10.72], [3.79, 13.74, 10.72], [3.16, 10.47, 11.49], [1.84, 14.49, 11.49], [4.36, 15.99, 12.96], [0.65, 11.97, 12.96], [2.5, 10.76, 13.74], [2.5, 14.79, 13.74], [0.0, 12.77, 13.74], [0.0, 8.75, 13.74], [3.72, 12.77, 13.74], [1.29, 8.75, 13.74], [0.65, 13.58, 14.51], [4.36, 9.56, 14.51], [1.86, 11.06, 15.97], [3.15, 15.09, 15.97], [0.0, 13.88, 16.75], [0.0, 9.86, 16.75], [2.5, 15.89, 16.75], [2.5, 11.87, 16.75], [1.21, 15.89, 16.75], [3.79, 11.87, 16.75], [3.15, 8.65, 17.53], [1.86, 12.67, 17.53], [4.4, 14.18, 19.09], [0.77, 10.15, 19.08], [2.63, 8.78, 19.81], [2.56, 12.82, 19.81], [0.09, 10.88, 19.89], [0.09, 14.94, 19.86], [3.8, 10.82, 19.85], [1.38, 14.86, 19.84], [0.68, 11.67, 20.72], [4.52, 15.79, 20.64], [2.21, 8.84, 22.09], [3.05, 13.08, 22.11], [0.1, 12.19, 23.06], [0.18, 7.99, 23.1], [2.64, 14.09, 22.8], [2.55, 9.81, 22.86], [1.38, 14.28, 23.01], [3.79, 10.03, 23.14], [3.49, 14.89, 23.34], [1.63, 10.49, 23.45], [2.63, 4.63, 48.94], [0.12, 1.93, 48.22], [0.12, 4.62, 45.9], [2.62, 1.94, 46.05], [2.63, 4.61, 46.4], [0.12, 1.93, 43.5], [2.63, 4.61, 42.82], [0.12, 1.93, 40.25], [2.63, 4.61, 39.57], [2.63, 1.93, 37.24], [0.12, 4.61, 37.24], [0.12, 1.93, 37.24], [2.63, 4.61, 34.91], [0.12, 1.93, 34.23], [2.63, 4.61, 31.66], [0.12, 1.93, 30.98], [0.11, 4.6, 28.66], [2.62, 1.92, 28.38], [2.61, 4.63, 28.24], [0.1, 1.61, 26.16], [2.52, 4.85, 25.6], [2.63, 15.35, 48.94], [0.12, 12.65, 48.22], [0.12, 15.34, 45.9], [2.62, 12.66, 46.05], [2.63, 15.34, 46.4], [0.12, 12.66, 43.5], [2.63, 15.34, 42.82], [0.12, 12.66, 40.25], [2.63, 15.34, 39.57], [2.63, 12.66, 37.24], [0.12, 15.34, 37.24], [0.12, 12.66, 37.24], [2.63, 15.34, 34.91], [0.12, 12.66, 34.23], [2.63, 15.34, 31.66], [0.12, 12.66, 30.98], [0.09, 15.38, 28.72], [2.62, 12.67, 28.72], [2.6, 15.3, 28.6], [0.08, 12.59, 26.31], [2.5, 15.12, 25.79], [2.63, 9.99, 48.94], [0.12, 7.29, 48.22], [0.12, 9.98, 45.9], [2.62, 7.3, 46.05], [2.63, 9.98, 46.4], [0.12, 7.29, 43.5], [2.63, 9.97, 42.82], [0.12, 7.29, 40.25], [2.63, 9.97, 39.57], [2.63, 7.29, 37.24], [0.12, 9.97, 37.24], [0.12, 7.29, 37.24], [2.63, 9.97, 34.91], [0.12, 7.29, 34.23], [2.63, 9.97, 31.66], [0.12, 7.29, 30.98], [0.15, 9.98, 28.73], [2.66, 7.33, 28.57], [2.65, 10.0, 28.71], [0.21, 7.5, 26.31], [2.73, 10.14, 25.85]], "largest_force_eV_per_A": 0.187}, "run_times": ["structure search with the learned potential PET-MAD and D3 (183 atoms): 1,202 s on 16 vCPUs (AMD EPYC).", "r²SCAN+rVV10 potentials and edges of a bulk crystal in our DFT code, 2 runs (7 to 10 atoms): 6 to 12 s each on 16 vCPUs (AMD EPYC, Intel Xeon).", "HSE06 band edges of a bulk crystal in our DFT code, 2 runs (7 to 10 atoms): 6 to 10 s each on 16 vCPUs (AMD EPYC).", "r²SCAN+rVV10 relaxation of a slab in our DFT code, 3 runs (63 to 183 atoms): 122 to 2,771 s each on 16 vCPUs (Intel Xeon).", "r²SCAN+rVV10 single point of a slab in our DFT code, 3 runs (63 to 183 atoms): 52 to 257 s each on 16 vCPUs (AMD EPYC, Intel Xeon)."]}